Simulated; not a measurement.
{"series": "Diffusion of Cl in place of Al, with one Al vacancy, along interfaces of Al3Sc (L12)", "what_changes": "the liner or cap", "about": "These values are gathered from the members' own records, and the series may have further members that aren't given here. A pair of members is compared in the methods that have both. The methods disagree on it if two put it in opposite orders, each by more than any stated margin, and it's otherwise too close to tell if one is within that margin. Signs are counted likewise. A percentage is null where the mean size is within the margin. Agreement between methods doesn't show that they're right.", "quantities": [{"quantity": "migration barrier in the easiest direction, in eV", "methods_and_checks": [{"for": ["coincidence interface of Al3Sc(111) with N-terminated TiN(111)", "coincidence interface of Al3Sc(111) with N-terminated WC-type TaN(0001)", "coincidence interface of Al3Sc(111) with N-terminated wurtzite AlN(000-1)", "coincidence interface of Al3Sc(111) with O-terminated α-quartz SiO2(0001)", "coincidence interface of Al3Sc(111) with Ru(0001)", "coincidence interface of Al3Sc(111) with Si-terminated 3C-SiC(111)", "coincidence interface of Al3Sc(111) with Ta-terminated WC-type TaN(0001)", "coincidence interface of Al3Sc(111) with Ti(0001)", "coincidence interface of Al3Sc(111) with Ti-terminated TiN(111)"], "about": "r²SCAN forms and saddles in the DFT code, from a learned potential's search, with the other methods as single points on those structures, scaled to their own lattices. They're at 0 K, with one defect in a small periodic cell. Each migration barrier counts from the lowest state in its own cell, so an interface that binds the mover can have a higher one than the crystal and still carry more. A migration barrier leaves out the cost of forming the defect. Antisites weren't sought beside a guest, while one of the host's own defects stands for any small group that was found with that atom less or more. Guests weren't tried inside the liner or cap. This sort missed its lab check, of activation energies along wires' interfaces. Differences between liners or caps were off by 0.39 eV, or 128% of their measured size. Real liners and caps are often amorphous, and ours are crystals."}, {"for": ["coincidence interface of Al3Sc(111) with hcp Co(0001)"], "about": "Each migration barrier counts from the lowest state in its own cell, so an interface that binds the mover can have a higher one than the crystal and still carry more. A migration barrier leaves out the cost of forming the defect. Antisites weren't sought beside a guest, while one of the host's own defects stands for any small group that was found with that atom less or more. Guests weren't tried inside the liner or cap. This sort missed its lab check, of activation energies along wires' interfaces. Differences between liners or caps were off by 0.39 eV, or 128% of their measured size. Real liners and caps are often amorphous, and ours are crystals."}, {"for": ["coincidence interface of Al3Sc(111) with two sheets of graphene"], "about": "r²SCAN+rVV10 forms and saddles in the DFT code, from a learned potential's search, with the other methods as single points on those structures, scaled to their own lattices. They're at 0 K, with one defect in a small periodic cell. Each migration barrier counts from the lowest state in its own cell, so an interface that binds the mover can have a higher one than the crystal and still carry more. A migration barrier leaves out the cost of forming the defect. Antisites weren't sought beside a guest, while one of the host's own defects stands for any small group that was found with that atom less or more. Guests weren't tried inside the liner or cap. This sort missed its lab check, of activation energies along wires' interfaces. Differences between liners or caps were off by 0.39 eV, or 128% of their measured size. Real liners and caps are often amorphous, and ours are crystals."}], "members": [{"member": "coincidence interface of Al3Sc(111) with N-terminated TiN(111)", "r²SCAN": 1.98, "PBEsol": 2.11, "RPBE": 1.73}, {"member": "coincidence interface of Al3Sc(111) with N-terminated WC-type TaN(0001)", "note": "At the interface a lone Al vacancy's lowest form has antisites in r²SCAN. Those weren't sought systematically beside the guest, so the pair may be only metastable, and its values don't compare with that vacancy's.", "r²SCAN": 1.66, "PBEsol": 1.66, "RPBE": 1.33}, {"member": "coincidence interface of Al3Sc(111) with N-terminated wurtzite AlN(000-1)", "note": "Unlike atoms of the wire have changed places beside the clean interface, so some may lie on the other element's sites. Sites here are named by their atoms in the clean cell. So a guest or vacancy in such an atom's place is really on the other sublattice, and its binding includes that antisite's removal, while the other element in its place restores the crystal's order.", "r²SCAN": 1.98, "PBEsol": 2.02, "RPBE": 1.82}, {"member": "coincidence interface of Al3Sc(111) with O-terminated α-quartz SiO2(0001)", "r²SCAN": 2.83, "PBEsol": 2.69, "RPBE": 2.71}, {"member": "coincidence interface of Al3Sc(111) with Ru(0001)", "note": "For Cl in place of Al, with one Al vacancy, at the interface: in this narrow cell it can travel through its periodic image, by a closed row of displaced atoms or by leaving a part of itself behind, which is no lone defect's route. Such forms, and the hops whose proposed paths do so, were set aside, though one such form lies 0.29 eV lower in r²SCAN, at the relaxations' settings. For Cl in place of Al, with one Al vacancy, at the interface: in its lowest form the two sides have sheared by 0.4 Å, which one defect couldn't do to a wide interface, so its energy depends on the cell's coverage.", "r²SCAN": 1.95, "PBEsol": 1.8, "RPBE": 1.64}, {"member": "coincidence interface of Al3Sc(111) with Si-terminated 3C-SiC(111)", "note": "For Cl in place of Al, with one Al vacancy, at the interface: in this narrow cell it can travel through its periodic image, by a closed row of displaced atoms or by leaving a part of itself behind, which is no lone defect's route. Such forms, and the hops whose proposed paths do so, were set aside. At the interface a lone Al vacancy's lowest form has antisites in r²SCAN. Those weren't sought systematically beside the guest, so the pair may be only metastable, and its values don't compare with that vacancy's.", "r²SCAN": 2.2, "PBEsol": 1.76, "RPBE": 1.91}, {"member": "coincidence interface of Al3Sc(111) with Ta-terminated WC-type TaN(0001)", "r²SCAN": 1.57, "PBEsol": 1.47, "RPBE": 1.42}, {"member": "coincidence interface of Al3Sc(111) with Ti(0001)", "r²SCAN": 1.38, "PBEsol": 1.28, "RPBE": 1.17}, {"member": "coincidence interface of Al3Sc(111) with Ti-terminated TiN(111)", "r²SCAN": 1.67, "PBEsol": 1.5, "RPBE": 1.45}, {"member": "coincidence interface of Al3Sc(111) with hcp Co(0001)"}, {"member": "coincidence interface of Al3Sc(111) with two sheets of graphene", "note": "For Cl in place of Al, with one Al vacancy, at the interface: in this narrow cell it can travel through its periodic image, by a closed row of displaced atoms or by leaving a part of itself behind, which is no lone defect's route. Such forms, and the hops whose proposed paths do so, were set aside. For Cl in place of Al, with one Al vacancy, at the interface: in RPBE+D4, the point that the search took for its top along [10-1] lies under its lowest form or another point of that route, so no barrier is given, nor any value that this route might decide.", "r²SCAN+rVV10": 1.04, "rev-vdW-DF2": 0.84}]}, {"quantity": "segregation energy of the lowest state, in eV (negative where it's bound)", "methods_and_checks": [{"for": ["coincidence interface of Al3Sc(111) with N-terminated TiN(111)", "coincidence interface of Al3Sc(111) with N-terminated WC-type TaN(0001)", "coincidence interface of Al3Sc(111) with N-terminated wurtzite AlN(000-1)", "coincidence interface of Al3Sc(111) with O-terminated α-quartz SiO2(0001)", "coincidence interface of Al3Sc(111) with Ru(0001)", "coincidence interface of Al3Sc(111) with Si-terminated 3C-SiC(111)", "coincidence interface of Al3Sc(111) with Ta-terminated WC-type TaN(0001)", "coincidence interface of Al3Sc(111) with Ti(0001)", "coincidence interface of Al3Sc(111) with Ti-terminated TiN(111)"], "about": "r²SCAN forms and saddles in the DFT code, from a learned potential's search, with the other methods as single points on those structures, scaled to their own lattices. They're at 0 K, with one defect in a small periodic cell. Each migration barrier counts from the lowest state in its own cell, so an interface that binds the mover can have a higher one than the crystal and still carry more. A migration barrier leaves out the cost of forming the defect. Antisites weren't sought beside a guest, while one of the host's own defects stands for any small group that was found with that atom less or more. Guests weren't tried inside the liner or cap. This sort missed its lab check, of activation energies along wires' interfaces. Differences between liners or caps were off by 0.39 eV, or 128% of their measured size. Real liners and caps are often amorphous, and ours are crystals. "}, {"for": ["coincidence interface of Al3Sc(111) with hcp Co(0001)"], "about": "Each migration barrier counts from the lowest state in its own cell, so an interface that binds the mover can have a higher one than the crystal and still carry more. A migration barrier leaves out the cost of forming the defect. Antisites weren't sought beside a guest, while one of the host's own defects stands for any small group that was found with that atom less or more. Guests weren't tried inside the liner or cap. This sort missed its lab check, of activation energies along wires' interfaces. Differences between liners or caps were off by 0.39 eV, or 128% of their measured size. Real liners and caps are often amorphous, and ours are crystals. "}, {"for": ["coincidence interface of Al3Sc(111) with two sheets of graphene"], "about": "r²SCAN+rVV10 forms and saddles in the DFT code, from a learned potential's search, with the other methods as single points on those structures, scaled to their own lattices. They're at 0 K, with one defect in a small periodic cell. Each migration barrier counts from the lowest state in its own cell, so an interface that binds the mover can have a higher one than the crystal and still carry more. A migration barrier leaves out the cost of forming the defect. Antisites weren't sought beside a guest, while one of the host's own defects stands for any small group that was found with that atom less or more. Guests weren't tried inside the liner or cap. This sort missed its lab check, of activation energies along wires' interfaces. Differences between liners or caps were off by 0.39 eV, or 128% of their measured size. Real liners and caps are often amorphous, and ours are crystals. "}], "members": [{"member": "coincidence interface of Al3Sc(111) with N-terminated TiN(111)", "r²SCAN": -1.04, "PBEsol": -0.74, "RPBE": -0.85}, {"member": "coincidence interface of Al3Sc(111) with N-terminated WC-type TaN(0001)", "note": "At the interface a lone Al vacancy's lowest form has antisites in r²SCAN. Those weren't sought systematically beside the guest, so the pair may be only metastable, and its values don't compare with that vacancy's.", "r²SCAN": -1.22, "PBEsol": -0.99, "RPBE": -1.07}, {"member": "coincidence interface of Al3Sc(111) with N-terminated wurtzite AlN(000-1)", "note": "Unlike atoms of the wire have changed places beside the clean interface, so some may lie on the other element's sites. Sites here are named by their atoms in the clean cell. So a guest or vacancy in such an atom's place is really on the other sublattice, and its binding includes that antisite's removal, while the other element in its place restores the crystal's order.", "r²SCAN": -2.51, "PBEsol": -2.23, "RPBE": -2.13}, {"member": "coincidence interface of Al3Sc(111) with O-terminated α-quartz SiO2(0001)", "r²SCAN": -4.73, "PBEsol": -4.25, "RPBE": -4.39}, {"member": "coincidence interface of Al3Sc(111) with Ru(0001)", "note": "For Cl in place of Al, with one Al vacancy, at the interface: in this narrow cell it can travel through its periodic image, by a closed row of displaced atoms or by leaving a part of itself behind, which is no lone defect's route. Such forms, and the hops whose proposed paths do so, were set aside, though one such form lies 0.29 eV lower in r²SCAN, at the relaxations' settings. For Cl in place of Al, with one Al vacancy, at the interface: in its lowest form the two sides have sheared by 0.4 Å, which one defect couldn't do to a wide interface, so its energy depends on the cell's coverage.", "r²SCAN": -1.04, "PBEsol": -0.87, "RPBE": -0.75}, {"member": "coincidence interface of Al3Sc(111) with Si-terminated 3C-SiC(111)", "note": "For Cl in place of Al, with one Al vacancy, at the interface: in this narrow cell it can travel through its periodic image, by a closed row of displaced atoms or by leaving a part of itself behind, which is no lone defect's route. Such forms, and the hops whose proposed paths do so, were set aside. At the interface a lone Al vacancy's lowest form has antisites in r²SCAN. Those weren't sought systematically beside the guest, so the pair may be only metastable, and its values don't compare with that vacancy's.", "r²SCAN": -2.28, "PBEsol": -1.77, "RPBE": -1.81}, {"member": "coincidence interface of Al3Sc(111) with Ta-terminated WC-type TaN(0001)", "r²SCAN": 0.03, "PBEsol": 0.09, "RPBE": 0.14}, {"member": "coincidence interface of Al3Sc(111) with Ti(0001)", "r²SCAN": -0.44, "PBEsol": -0.39, "RPBE": -0.18}, {"member": "coincidence interface of Al3Sc(111) with Ti-terminated TiN(111)", "r²SCAN": -0.01, "PBEsol": 0.02, "RPBE": 0.04}, {"member": "coincidence interface of Al3Sc(111) with hcp Co(0001)"}, {"member": "coincidence interface of Al3Sc(111) with two sheets of graphene", "note": "For Cl in place of Al, with one Al vacancy, at the interface: in this narrow cell it can travel through its periodic image, by a closed row of displaced atoms or by leaving a part of itself behind, which is no lone defect's route. Such forms, and the hops whose proposed paths do so, were set aside. For Cl in place of Al, with one Al vacancy, at the interface: in RPBE+D4, the point that the search took for its top along [10-1] lies under its lowest form or another point of that route, so no barrier is given, nor any value that this route might decide.", "r²SCAN+rVV10": -2.66, "rev-vdW-DF2": -2.11, "RPBE+D4": -2.81}]}, {"quantity": "migration barrier in the easiest direction less the perfect crystal's, in eV", "methods_and_checks": [{"for": ["coincidence interface of Al3Sc(111) with N-terminated TiN(111)", "coincidence interface of Al3Sc(111) with N-terminated WC-type TaN(0001)", "coincidence interface of Al3Sc(111) with N-terminated wurtzite AlN(000-1)", "coincidence interface of Al3Sc(111) with O-terminated α-quartz SiO2(0001)", "coincidence interface of Al3Sc(111) with Ru(0001)", "coincidence interface of Al3Sc(111) with Si-terminated 3C-SiC(111)", "coincidence interface of Al3Sc(111) with Ta-terminated WC-type TaN(0001)", "coincidence interface of Al3Sc(111) with Ti(0001)", "coincidence interface of Al3Sc(111) with Ti-terminated TiN(111)"], "about": "r²SCAN forms and saddles in the DFT code, from a learned potential's search, with the other methods as single points on those structures, scaled to their own lattices. They're at 0 K, with one defect in a small periodic cell. Each migration barrier counts from the lowest state in its own cell, so an interface that binds the mover can have a higher one than the crystal and still carry more. A migration barrier leaves out the cost of forming the defect. Antisites weren't sought beside a guest, while one of the host's own defects stands for any small group that was found with that atom less or more. Guests weren't tried inside the liner or cap. This sort missed its lab check, of activation energies along wires' interfaces. Differences between liners or caps were off by 0.39 eV, or 128% of their measured size. Real liners and caps are often amorphous, and ours are crystals."}, {"for": ["coincidence interface of Al3Sc(111) with hcp Co(0001)"], "about": "Each migration barrier counts from the lowest state in its own cell, so an interface that binds the mover can have a higher one than the crystal and still carry more. A migration barrier leaves out the cost of forming the defect. Antisites weren't sought beside a guest, while one of the host's own defects stands for any small group that was found with that atom less or more. Guests weren't tried inside the liner or cap. This sort missed its lab check, of activation energies along wires' interfaces. Differences between liners or caps were off by 0.39 eV, or 128% of their measured size. Real liners and caps are often amorphous, and ours are crystals."}, {"for": ["coincidence interface of Al3Sc(111) with two sheets of graphene"], "about": "r²SCAN+rVV10 forms and saddles in the DFT code, from a learned potential's search, with the other methods as single points on those structures, scaled to their own lattices. They're at 0 K, with one defect in a small periodic cell. Each migration barrier counts from the lowest state in its own cell, so an interface that binds the mover can have a higher one than the crystal and still carry more. A migration barrier leaves out the cost of forming the defect. Antisites weren't sought beside a guest, while one of the host's own defects stands for any small group that was found with that atom less or more. Guests weren't tried inside the liner or cap. This sort missed its lab check, of activation energies along wires' interfaces. Differences between liners or caps were off by 0.39 eV, or 128% of their measured size. Real liners and caps are often amorphous, and ours are crystals."}], "members": [{"member": "coincidence interface of Al3Sc(111) with N-terminated TiN(111)", "r²SCAN": 0.39, "PBEsol": 0.6, "RPBE": 0.31}, {"member": "coincidence interface of Al3Sc(111) with N-terminated WC-type TaN(0001)", "note": "At the interface a lone Al vacancy's lowest form has antisites in r²SCAN. Those weren't sought systematically beside the guest, so the pair may be only metastable, and its values don't compare with that vacancy's.", "r²SCAN": 0.06, "PBEsol": 0.15, "RPBE": -0.09}, {"member": "coincidence interface of Al3Sc(111) with N-terminated wurtzite AlN(000-1)", "note": "Unlike atoms of the wire have changed places beside the clean interface, so some may lie on the other element's sites. Sites here are named by their atoms in the clean cell. So a guest or vacancy in such an atom's place is really on the other sublattice, and its binding includes that antisite's removal, while the other element in its place restores the crystal's order.", "r²SCAN": 0.38, "PBEsol": 0.51, "RPBE": 0.41}, {"member": "coincidence interface of Al3Sc(111) with O-terminated α-quartz SiO2(0001)", "r²SCAN": 1.24, "PBEsol": 1.18, "RPBE": 1.29}, {"member": "coincidence interface of Al3Sc(111) with Ru(0001)", "note": "For Cl in place of Al, with one Al vacancy, at the interface: in this narrow cell it can travel through its periodic image, by a closed row of displaced atoms or by leaving a part of itself behind, which is no lone defect's route. Such forms, and the hops whose proposed paths do so, were set aside, though one such form lies 0.29 eV lower in r²SCAN, at the relaxations' settings. For Cl in place of Al, with one Al vacancy, at the interface: in its lowest form the two sides have sheared by 0.4 Å, which one defect couldn't do to a wide interface, so its energy depends on the cell's coverage.", "r²SCAN": 0.35, "PBEsol": 0.29, "RPBE": 0.23}, {"member": "coincidence interface of Al3Sc(111) with Si-terminated 3C-SiC(111)", "note": "For Cl in place of Al, with one Al vacancy, at the interface: in this narrow cell it can travel through its periodic image, by a closed row of displaced atoms or by leaving a part of itself behind, which is no lone defect's route. Such forms, and the hops whose proposed paths do so, were set aside. At the interface a lone Al vacancy's lowest form has antisites in r²SCAN. Those weren't sought systematically beside the guest, so the pair may be only metastable, and its values don't compare with that vacancy's.", "r²SCAN": 0.61, "PBEsol": 0.25, "RPBE": 0.5}, {"member": "coincidence interface of Al3Sc(111) with Ta-terminated WC-type TaN(0001)", "r²SCAN": -0.03, "PBEsol": -0.04, "RPBE": 0.0}, {"member": "coincidence interface of Al3Sc(111) with Ti(0001)", "r²SCAN": -0.21, "PBEsol": -0.23, "RPBE": -0.25}, {"member": "coincidence interface of Al3Sc(111) with Ti-terminated TiN(111)", "r²SCAN": 0.07, "PBEsol": -0.01, "RPBE": 0.04}, {"member": "coincidence interface of Al3Sc(111) with hcp Co(0001)"}, {"member": "coincidence interface of Al3Sc(111) with two sheets of graphene", "note": "For Cl in place of Al, with one Al vacancy, at the interface: in this narrow cell it can travel through its periodic image, by a closed row of displaced atoms or by leaving a part of itself behind, which is no lone defect's route. Such forms, and the hops whose proposed paths do so, were set aside. For Cl in place of Al, with one Al vacancy, at the interface: in RPBE+D4, the point that the search took for its top along [10-1] lies under its lowest form or another point of that route, so no barrier is given, nor any value that this route might decide.", "r²SCAN+rVV10": -0.56, "rev-vdW-DF2": -0.58}]}, {"quantity": "activation energy of that mover's dilute flux in the easiest direction less the perfect crystal's, in eV (with the segregation energy counted)", "methods_and_checks": [{"for": ["coincidence interface of Al3Sc(111) with N-terminated TiN(111)", "coincidence interface of Al3Sc(111) with N-terminated WC-type TaN(0001)", "coincidence interface of Al3Sc(111) with N-terminated wurtzite AlN(000-1)", "coincidence interface of Al3Sc(111) with O-terminated α-quartz SiO2(0001)", "coincidence interface of Al3Sc(111) with Ru(0001)", "coincidence interface of Al3Sc(111) with Si-terminated 3C-SiC(111)", "coincidence interface of Al3Sc(111) with Ta-terminated WC-type TaN(0001)", "coincidence interface of Al3Sc(111) with Ti(0001)", "coincidence interface of Al3Sc(111) with Ti-terminated TiN(111)"], "about": "r²SCAN forms and saddles in the DFT code, from a learned potential's search, with the other methods as single points on those structures, scaled to their own lattices. They're at 0 K, with one defect in a small periodic cell. Each migration barrier counts from the lowest state in its own cell, so an interface that binds the mover can have a higher one than the crystal and still carry more. A migration barrier leaves out the cost of forming the defect. Antisites weren't sought beside a guest, while one of the host's own defects stands for any small group that was found with that atom less or more. Guests weren't tried inside the liner or cap. This sort missed its lab check, of activation energies along wires' interfaces. Differences between liners or caps were off by 0.39 eV, or 128% of their measured size. Real liners and caps are often amorphous, and ours are crystals. "}, {"for": ["coincidence interface of Al3Sc(111) with hcp Co(0001)"], "about": "Each migration barrier counts from the lowest state in its own cell, so an interface that binds the mover can have a higher one than the crystal and still carry more. A migration barrier leaves out the cost of forming the defect. Antisites weren't sought beside a guest, while one of the host's own defects stands for any small group that was found with that atom less or more. Guests weren't tried inside the liner or cap. This sort missed its lab check, of activation energies along wires' interfaces. Differences between liners or caps were off by 0.39 eV, or 128% of their measured size. Real liners and caps are often amorphous, and ours are crystals. "}, {"for": ["coincidence interface of Al3Sc(111) with two sheets of graphene"], "about": "r²SCAN+rVV10 forms and saddles in the DFT code, from a learned potential's search, with the other methods as single points on those structures, scaled to their own lattices. They're at 0 K, with one defect in a small periodic cell. Each migration barrier counts from the lowest state in its own cell, so an interface that binds the mover can have a higher one than the crystal and still carry more. A migration barrier leaves out the cost of forming the defect. Antisites weren't sought beside a guest, while one of the host's own defects stands for any small group that was found with that atom less or more. Guests weren't tried inside the liner or cap. This sort missed its lab check, of activation energies along wires' interfaces. Differences between liners or caps were off by 0.39 eV, or 128% of their measured size. Real liners and caps are often amorphous, and ours are crystals. "}], "members": [{"member": "coincidence interface of Al3Sc(111) with N-terminated TiN(111)", "r²SCAN": -0.65, "PBEsol": -0.14, "RPBE": -0.54}, {"member": "coincidence interface of Al3Sc(111) with N-terminated WC-type TaN(0001)", "note": "At the interface a lone Al vacancy's lowest form has antisites in r²SCAN. Those weren't sought systematically beside the guest, so the pair may be only metastable, and its values don't compare with that vacancy's.", "r²SCAN": -1.16, "PBEsol": -0.84, "RPBE": -1.16}, {"member": "coincidence interface of Al3Sc(111) with N-terminated wurtzite AlN(000-1)", "note": "Unlike atoms of the wire have changed places beside the clean interface, so some may lie on the other element's sites. Sites here are named by their atoms in the clean cell. So a guest or vacancy in such an atom's place is really on the other sublattice, and its binding includes that antisite's removal, while the other element in its place restores the crystal's order.", "r²SCAN": -2.13, "PBEsol": -1.72, "RPBE": -1.72}, {"member": "coincidence interface of Al3Sc(111) with O-terminated α-quartz SiO2(0001)", "r²SCAN": -3.49, "PBEsol": -3.07, "RPBE": -3.1}, {"member": "coincidence interface of Al3Sc(111) with Ru(0001)", "note": "For Cl in place of Al, with one Al vacancy, at the interface: in this narrow cell it can travel through its periodic image, by a closed row of displaced atoms or by leaving a part of itself behind, which is no lone defect's route. Such forms, and the hops whose proposed paths do so, were set aside, though one such form lies 0.29 eV lower in r²SCAN, at the relaxations' settings. For Cl in place of Al, with one Al vacancy, at the interface: in its lowest form the two sides have sheared by 0.4 Å, which one defect couldn't do to a wide interface, so its energy depends on the cell's coverage.", "r²SCAN": -0.68, "PBEsol": -0.58, "RPBE": -0.52}, {"member": "coincidence interface of Al3Sc(111) with Si-terminated 3C-SiC(111)", "note": "For Cl in place of Al, with one Al vacancy, at the interface: in this narrow cell it can travel through its periodic image, by a closed row of displaced atoms or by leaving a part of itself behind, which is no lone defect's route. Such forms, and the hops whose proposed paths do so, were set aside. At the interface a lone Al vacancy's lowest form has antisites in r²SCAN. Those weren't sought systematically beside the guest, so the pair may be only metastable, and its values don't compare with that vacancy's.", "r²SCAN": -1.67, "PBEsol": -1.52, "RPBE": -1.31}, {"member": "coincidence interface of Al3Sc(111) with Ta-terminated WC-type TaN(0001)", "r²SCAN": 0.0, "PBEsol": 0.05, "RPBE": 0.14}, {"member": "coincidence interface of Al3Sc(111) with Ti(0001)", "r²SCAN": -0.65, "PBEsol": -0.62, "RPBE": -0.43}, {"member": "coincidence interface of Al3Sc(111) with Ti-terminated TiN(111)", "r²SCAN": 0.06, "PBEsol": 0.01, "RPBE": 0.08}, {"member": "coincidence interface of Al3Sc(111) with hcp Co(0001)"}, {"member": "coincidence interface of Al3Sc(111) with two sheets of graphene", "note": "For Cl in place of Al, with one Al vacancy, at the interface: in this narrow cell it can travel through its periodic image, by a closed row of displaced atoms or by leaving a part of itself behind, which is no lone defect's route. Such forms, and the hops whose proposed paths do so, were set aside. For Cl in place of Al, with one Al vacancy, at the interface: in RPBE+D4, the point that the search took for its top along [10-1] lies under its lowest form or another point of that route, so no barrier is given, nor any value that this route might decide.", "r²SCAN+rVV10": -3.22, "rev-vdW-DF2": -2.69}]}]}